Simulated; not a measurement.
{"material": "R-3m Ba₃V₂O₈(0001) on R-3c AlF₃(10-11)", "family": "junctions of semiconductors and insulators", "design": {"substrate": "AlF3", "film": "Ba3V2O8", "fit": 1}, "method": "One abrupt interface between two stoichiometric slabs in vacuum, at 0 K, with the film strained to the substrate. Indices are on the axes of each space group's standard setting. Each crystal was relaxed beforehand in r²SCAN+rVV10 in VASP. The learned potential PET-MAD ranked its faces and endings, and with D3 chose the arrangement, and but for magnetic metals and some other magnets set the film's thinning and inner displacements and each slab's far face, which DFT holds as they are. r²SCAN+rVV10 in our DFT code (PAW, 480 eV, dipole correction) relaxed up to 6 Å on each side of the interface, and the same atoms of each slab alone, for up to three pairs of endings. The values are those of the pair with the highest work of separation less the cost of its two cuts, which is the potential's less what the bare slabs gain in DFT. Band edges are those of the unstrained bulk crystals in HSE06, plus any spin–orbit shift from r²SCAN in VASP, lined up by the atoms' potentials in each slab's middle, and followed to the interface along any field there.", "check_against_measurements": {"summary": "The valence offsets were compared with published measurements on 103 pairs, whatever face was measured, and the conduction offsets on 40, many of them derived from measured gaps. They were 0.91 and 0.93 eV off (root mean square). Half of the valence offsets were within 0.38 eV, but 19 missed by over 1 eV, and the worst by 3.9 eV. Sorted afterwards, those with a face that is said to be made neutral by a partly filled plane, or with a warning of a field, did no better than predicting no change, and those with a gap of over 6 eV were about 1.2 eV off. The work and the dipole are unchecked. About a fifth of the library was added after this comparison: most of its magnets, ordered alloys and semimetals, every crystal of over 24 atoms, and those with Pr, Nd or a noble gas.", "properties": {"valence offset": {"bar": "missed, with a mean error in a change of 0.92 eV, against a bar of 0.35 and 1.76 for predicting no change", "least_change_taken_as_resolved": "0.95 eV"}, "conduction offset": {"bar": "missed, with a mean error in a change of 0.70 eV, against a bar of 0.35 and 1.42 for predicting no change", "least_change_taken_as_resolved": "0.95 eV"}}}, "known_limit": "Our DFT code often warns that a k-mesh, which is shifted off Γ, lacks the crystal's symmetry. For 107 bulk crystals with that warning, the HSE06 gaps were within 0.1 eV of VASP's. Its effect on the slabs is untested.", "warnings": ["Nothing tests how far the two crystals would react in time, or whether this interface could be grown. Other faces, endings or oxygen contents can give very different values."], "caution": "Some of these results are doubtful; see the notes after them.", "substrate": {"formula": "AlF3", "space_group": "R-3c", "lattice_lengths_A": [4.795, 4.795, 12.48], "face": "(10-11)", "cells_in_the_ending": 2, "outer_planes_before_relaxing": "F, F₂ at 0.4 Å, Al₂ at 1.0 Å, F₂ at 1.6 Å", "on_the_relaxed_bare_face": "each element's outermost atom lies at a depth of 0.0 Å for F and 1.5 Å for Al", "hse06_gap_eV": 10.75, "r2scan_rvv10_gap_without_spin_orbit_coupling_eV": 9.22, "spin_orbit_coupling_included": false, "bare_ionisation_energy_eV": 14.03, "bare_electron_affinity_eV": 3.28}, "film": {"formula": "Ba3V2O8", "space_group": "R-3m", "lattice_lengths_A": [5.751, 5.751, 21.286], "face": "(0001)", "cells_in_the_ending": 1, "outer_planes_before_relaxing": "Ba, O₃ at 0.6 Å, V at 1.2 Å, BaO₂ at 2.7 Å", "on_the_relaxed_bare_face": "each element's outermost atom lies at a depth of 0.0 Å for Ba, 0.4 Å for O and 1.1 Å for V", "note": "The lattice lengths are the unstrained crystal's, and the bare levels the strained film's.", "hse06_gap_eV": 5.34, "r2scan_rvv10_gap_without_spin_orbit_coupling_eV": 4.16, "spin_orbit_coupling_included": true, "bare_ionisation_energy_eV": 5.41, "bare_electron_affinity_eV": 0.06}, "fit": "3 cells of Ba₃V₂O₈(0001) on 4 of AlF₃(10-11), with [1-100] along [1-210], in 84.1 Å² and 277 atoms; the film is strained by +1.7% and −3.7% in the plane and +1.1% along its normal", "values": {"valence_offset_eV": 8.33, "conduction_offset_eV": 2.93, "work_of_separation_J_per_m2": 0.18, "shortest_distance_across_A": 2.85, "interface_dipole_eV": -0.29, "alignment": "staggered (type II), with the lower conduction edge in AlF₃ and the higher valence edge in Ba₃V₂O₈"}, "standard_errors": {}, "definitions": {"valence_offset_eV": "The film's valence edge less the substrate's.", "conduction_offset_eV": "The film's conduction edge less the substrate's.", "work_of_separation_J_per_m2": "The energy to part the interface into two relaxed slabs, with the film still strained.", "shortest_distance_across_A": "The shortest distance between an atom of the substrate and one of the film.", "interface_dipole_eV": "How far joining raises the film's levels against the substrate's, from where a common vacuum level puts them."}, "search": ["the learned potential PET-MAD, with D3's dispersion, relaxed 32 placings, and has a work of separation of 0.43 J/m² for this one", "AlF₃(10-11) is made neutral by a partly filled outer plane, and ends, before relaxing and in 2 cells of its face, in F, F₂ at 0.4 Å, Al₂ at 1.0 Å, F₂ at 1.6 Å", "Ba₃V₂O₈ ends, before relaxing and in one cell of its face, in Ba, O₃ at 0.6 Å, V at 1.2 Å, BaO₂ at 2.7 Å"], "other_endings": [], "bonding": "shortest distance across 2.85 Å (Ba–F, the film's atom first); contacts within 1.17 times their covalent radii and 0.7 Å of both atoms' shortest: Ba–F 3.6 per nm² at 2.85–3.02 Å", "structure": {"cell_A": [[-9.59, 0.0, 0.0], [4.795, -8.768, 0.0], [0.0, 0.0, 56.0]], "symbols": "F F F Al Al F F F F F F Al Al F F F F F F Al Al F F F F F F Al Al F F F F F F Al Al F F F F F F Al Al F F F F F F Al Al F F F F F F Al Al F F F F F F Al Al F F F F F F Al Al F F F F F F Al Al F F F F F F Al Al F F F F F F Al Al F F F F F F Al Al F F F F F F Al Al F F F F F F Al Al F F F F F F Al Al F F F F F F Al Al F F F F F F Al Al F F F F F F Al Al F F F Ba O O O V O Ba O V O O O Ba Ba O O O V O Ba O V O O O Ba Ba O O O V O Ba O V O O O Ba Ba O O O V O Ba O V O O O Ba Ba O O O V O Ba O V O O O Ba Ba O O O V O Ba O V O O O Ba Ba O O O V O Ba O V O O O Ba Ba O O O V O Ba O V O O O Ba Ba O O O V O Ba O V O O O Ba", "substrate_atoms": 160, "positions_from_the_learned_potential_A": [[4.54, -8.57, 6.68], [0.14, -3.13, 7.96], [-2.34, -3.41, 6.77], [4.35, -7.99, 8.2], [-1.7, -3.61, 8.25], [-5.97, -4.31, 8.78], [-0.98, -5.08, 8.81], [-4.67, -6.45, 8.78], [-1.74, -2.35, 9.41], [1.38, -4.39, 9.68], [-3.34, -4.29, 9.22], [0.01, -5.33, 10.32], [-4.83, -5.07, 9.95], [-1.38, -6.22, 10.83], [-8.62, -1.73, 10.73], [-5.25, -3.81, 11.14], [-0.52, -3.84, 11.17], [-3.79, -5.88, 11.29], [-1.45, -1.5, 11.69], [-2.43, -6.78, 12.14], [0.03, -2.39, 12.15], [-3.35, -3.3, 12.74], [1.44, -3.3, 12.74], [-1.91, -5.36, 13.14], [0.48, -0.97, 13.14], [-3.35, -7.42, 13.53], [-0.96, -3.03, 13.53], [-4.8, -8.32, 14.12], [-2.4, -3.93, 14.12], [0.96, -4.83, 14.71], [-3.84, -4.83, 14.71], [-2.88, -2.51, 15.11], [-5.28, -6.89, 15.11], [-1.44, -4.57, 15.5], [-6.24, -4.57, 15.5], [-0.0, -5.47, 16.09], [-4.8, -5.47, 16.09], [-0.96, -1.99, 16.68], [-3.35, -6.37, 16.68], [0.48, -4.05, 17.08], [-4.31, -4.05, 17.08], [-0.96, -6.11, 17.47], [-5.75, -6.11, 17.47], [-2.4, -7.01, 18.06], [-0.0, -2.62, 18.06], [-3.84, -7.91, 18.65], [-1.44, -3.52, 18.65], [-0.48, -1.2, 19.05], [-2.88, -5.58, 19.05], [0.96, -3.26, 19.44], [-3.84, -3.26, 19.44], [-4.8, -8.54, 20.03], [-2.4, -4.16, 20.03], [-5.75, -5.06, 20.62], [-0.96, -5.06, 20.62], [-4.31, -7.12, 21.02], [-1.91, -2.74, 21.02], [1.43, -4.77, 21.45], [-3.33, -4.78, 21.45], [-0.01, -5.69, 21.98], [-4.78, -5.7, 21.95], [-1.44, -6.62, 22.65], [0.93, -2.19, 22.56], [-5.31, -4.3, 22.96], [-0.54, -4.27, 23.03], [-3.84, -6.31, 23.41], [-1.46, -1.93, 23.42], [-2.46, -7.32, 23.95], [0.01, -2.8, 23.93], [-3.35, -3.85, 24.54], [1.46, -3.72, 24.44], [-1.84, -5.99, 25.07], [0.52, -1.47, 25.04], [-3.35, -8.0, 25.31], [-0.89, -3.49, 25.42], [2.25, -4.36, 25.87], [-2.26, -4.46, 25.71], [-1.58, -0.92, 26.37], [-2.91, -4.63, 27.19], [-4.78, -7.84, 27.26], [2.14, -4.18, 6.68], [2.53, -7.51, 7.96], [0.05, -7.8, 6.77], [1.95, -3.61, 8.2], [0.7, -8.0, 8.25], [-3.57, -8.7, 8.78], [-3.38, -0.69, 8.81], [-7.07, -2.06, 8.78], [0.66, -6.74, 9.41], [-1.02, -0.01, 9.68], [-0.94, -8.67, 9.22], [-2.39, -0.95, 10.32], [-7.22, -0.69, 9.95], [-3.78, -1.84, 10.83], [-6.23, -6.11, 10.73], [-2.86, -8.2, 11.14], [1.88, -8.23, 11.17], [-6.19, -1.5, 11.29], [0.95, -5.88, 11.69], [-4.83, -2.39, 12.14], [2.43, -6.78, 12.15], [-0.96, -7.68, 12.74], [3.84, -7.68, 12.74], [-4.31, -0.97, 13.14], [2.88, -5.36, 13.14], [-5.75, -3.03, 13.53], [1.44, -7.42, 13.53], [-7.19, -3.93, 14.12], [-0.0, -8.32, 14.12], [-1.44, -0.45, 14.71], [-6.24, -0.45, 14.71], [-0.48, -6.89, 15.11], [-7.68, -2.51, 15.11], [-3.84, -0.19, 15.5], [-8.63, -0.19, 15.5], [-2.4, -1.09, 16.09], [-7.19, -1.09, 16.09], [1.44, -6.37, 16.68], [-5.75, -1.99, 16.68], [2.88, -8.43, 17.08], [-1.91, -8.43, 17.08], [-3.35, -1.72, 17.47], [-8.15, -1.72, 17.47], [-4.8, -2.62, 18.06], [2.4, -7.01, 18.06], [-6.24, -3.52, 18.65], [0.96, -7.91, 18.65], [1.91, -5.58, 19.05], [-5.28, -1.2, 19.05], [3.35, -7.64, 19.44], [-1.44, -7.64, 19.44], [-7.19, -4.16, 20.03], [-0.0, -8.54, 20.03], [-8.15, -0.68, 20.62], [-3.35, -0.68, 20.62], [-6.71, -2.74, 21.02], [0.48, -7.12, 21.02], [-0.96, -0.39, 21.46], [-5.73, -0.41, 21.45], [-2.4, -1.3, 21.98], [-7.19, -1.32, 21.95], [-3.84, -2.22, 22.65], [3.34, -6.58, 22.54], [-2.91, -8.68, 22.95], [1.88, -8.65, 23.04], [-6.25, -1.94, 23.42], [0.95, -6.31, 23.41], [-4.85, -2.92, 23.94], [2.44, -7.16, 23.93], [-0.96, -8.24, 24.57], [3.88, -8.05, 24.49], [-4.24, -1.59, 25.06], [2.95, -5.79, 25.0], [-5.72, -3.59, 25.35], [1.52, -7.79, 25.38], [-0.19, -0.05, 25.91], [-4.59, -0.04, 25.68], [1.01, -5.32, 26.52], [-5.04, -0.12, 27.24], [-7.4, -3.17, 27.07], [2.84, -6.53, 49.32], [-6.76, -3.75, 48.93], [-4.32, -4.98, 48.78], [-4.48, -2.21, 48.83], [-5.22, -3.63, 48.25], [-1.98, -3.61, 46.83], [-3.57, -6.57, 46.74], [-5.37, -3.6, 46.54], [-6.82, -0.7, 45.11], [-5.24, -6.46, 44.5], [-2.89, -8.1, 44.55], [-2.76, -5.06, 44.55], [-5.24, -3.64, 43.96], [-3.62, -6.55, 42.29], [-3.62, -3.72, 41.74], [-5.97, -2.08, 41.7], [-6.1, -5.12, 41.7], [-6.83, -0.71, 41.12], [-3.57, -6.55, 39.66], [-5.23, -3.63, 39.54], [2.7, -6.56, 39.41], [-3.63, -6.55, 37.96], [-2.04, -6.46, 37.33], [-4.49, -5.18, 37.37], [-4.36, -7.99, 37.37], [-2.04, -3.64, 36.78], [-5.22, -3.62, 35.12], [-5.22, -6.64, 34.56], [-2.77, -7.92, 34.53], [-2.9, -5.12, 34.53], [-3.64, -6.56, 33.95], [-5.15, -3.81, 32.58], [-2.05, -3.62, 32.32], [-3.69, -6.61, 32.25], [-5.25, -3.63, 30.87], [-3.7, -3.39, 30.24], [-6.2, -2.3, 30.4], [-5.91, -5.05, 30.18], [-3.71, -6.58, 29.65], [-1.96, -3.6, 49.32], [-1.97, -0.83, 48.93], [0.47, -2.06, 48.78], [-4.48, -8.06, 48.83], [-0.42, -0.71, 48.25], [-6.78, -0.68, 46.83], [1.22, -3.65, 46.74], [-0.57, -0.68, 46.54], [2.77, -6.55, 45.11], [-0.45, -3.54, 44.5], [1.9, -5.18, 44.55], [-7.56, -2.14, 44.55], [-0.44, -0.71, 43.96], [1.17, -3.62, 42.29], [-8.42, -0.79, 41.74], [3.62, -7.92, 41.7], [-1.3, -2.2, 41.7], [2.76, -6.56, 41.12], [1.23, -3.62, 39.66], [-0.44, -0.71, 39.54], [-2.09, -3.63, 39.41], [1.17, -3.62, 37.96], [-6.84, -3.54, 37.33], [0.3, -2.26, 37.37], [0.43, -5.06, 37.37], [-6.83, -0.71, 36.78], [-0.43, -0.7, 35.12], [-0.42, -3.72, 34.56], [2.02, -5.0, 34.53], [-7.7, -2.2, 34.53], [1.16, -3.64, 33.95], [-0.27, -0.82, 32.58], [-6.89, -0.63, 32.32], [1.11, -3.7, 32.25], [-0.44, -0.71, 30.87], [-8.5, -0.5, 30.18], [3.39, -8.17, 30.39], [-1.11, -2.15, 30.25], [1.11, -3.68, 29.66], [-6.75, -0.68, 49.32], [-1.97, -6.67, 48.93], [0.47, -7.9, 48.78], [0.32, -5.13, 48.83], [-0.42, -6.56, 48.25], [2.81, -6.53, 46.83], [-3.57, -0.72, 46.74], [-0.57, -6.52, 46.54], [-2.03, -3.62, 45.11], [-5.24, -0.62, 44.5], [-2.89, -2.26, 44.55], [2.03, -7.99, 44.55], [-0.44, -6.56, 43.96], [-3.62, -0.7, 42.29], [1.17, -6.64, 41.74], [-1.17, -5.0, 41.7], [-1.3, -8.04, 41.7], [-2.04, -3.63, 41.12], [-3.57, -0.7, 39.66], [-0.44, -6.55, 39.54], [-6.89, -0.71, 39.41], [-3.63, -0.7, 37.96], [-2.04, -0.62, 37.33], [0.3, -8.1, 37.37], [-4.36, -2.14, 37.37], [2.76, -6.56, 36.78], [-0.43, -6.55, 35.12], [-5.22, -0.79, 34.56], [-2.77, -2.08, 34.53], [1.89, -8.04, 34.53], [-3.64, -0.71, 33.95], [-0.38, -6.56, 32.58], [2.74, -6.46, 32.32], [-3.71, -0.76, 32.26], [-0.46, -6.53, 30.86], [1.1, -6.35, 30.22], [-1.39, -5.22, 30.28], [-1.13, -7.98, 30.27], [-3.69, -0.72, 29.73]], "relaxed_positions_A": [[4.54, -8.57, 6.68], [0.14, -3.13, 7.96], [-2.34, -3.41, 6.77], [4.35, -7.99, 8.2], [-1.7, -3.61, 8.25], [-5.97, -4.31, 8.78], [-0.98, -5.08, 8.81], [-4.67, -6.45, 8.78], [-1.74, -2.35, 9.41], [1.38, -4.39, 9.68], [-3.34, -4.29, 9.22], [0.01, -5.33, 10.32], [-4.83, -5.07, 9.95], [-1.38, -6.22, 10.83], [-8.62, -1.73, 10.73], [-5.25, -3.81, 11.14], [-0.52, -3.84, 11.17], [-3.79, -5.88, 11.29], [-1.45, -1.5, 11.69], [-2.43, -6.78, 12.14], [0.03, -2.39, 12.15], [-3.35, -3.3, 12.74], [1.44, -3.3, 12.74], [-1.91, -5.36, 13.14], [0.48, -0.97, 13.14], [-3.35, -7.42, 13.53], [-0.96, -3.03, 13.53], [-4.8, -8.32, 14.12], [-2.4, -3.93, 14.12], [0.96, -4.83, 14.71], [-3.84, -4.83, 14.71], [-2.88, -2.51, 15.11], [-5.28, -6.89, 15.11], [-1.44, -4.57, 15.5], [-6.24, -4.57, 15.5], [0.0, -5.47, 16.09], [-4.8, -5.47, 16.09], [-0.96, -1.99, 16.68], [-3.35, -6.37, 16.68], [0.48, -4.05, 17.08], [-4.31, -4.05, 17.08], [-0.96, -6.11, 17.47], [-5.75, -6.11, 17.47], [-2.4, -7.01, 18.06], [0.0, -2.62, 18.06], [-3.84, -7.91, 18.65], [-1.44, -3.52, 18.65], [-0.48, -1.2, 19.05], [-2.88, -5.58, 19.05], [0.96, -3.26, 19.44], [-3.84, -3.26, 19.44], [-4.8, -8.54, 20.03], [-2.4, -4.16, 20.03], [-5.75, -5.06, 20.62], [-0.96, -5.06, 20.62], [-4.31, -7.12, 21.02], [-1.91, -2.74, 21.02], [1.43, -4.78, 21.42], [-3.34, -4.8, 21.42], [-0.01, -5.69, 22.02], [-4.78, -5.7, 21.99], [-1.43, -6.6, 22.67], [0.93, -2.17, 22.56], [-5.27, -4.28, 22.96], [-0.51, -4.26, 23.01], [-3.83, -6.32, 23.4], [-1.43, -1.94, 23.41], [-2.45, -7.3, 24.01], [0.03, -2.8, 23.98], [-3.35, -3.78, 24.62], [1.48, -3.71, 24.41], [-1.91, -5.92, 25.07], [0.55, -1.45, 25.03], [-3.35, -8.01, 25.33], [-0.89, -3.49, 25.41], [2.2, -4.44, 25.88], [-2.26, -4.41, 25.82], [-1.56, -0.99, 26.29], [-2.98, -4.59, 27.25], [-4.94, -7.67, 27.14], [2.14, -4.18, 6.68], [2.53, -7.51, 7.96], [0.05, -7.8, 6.77], [1.95, -3.61, 8.2], [0.7, -8.0, 8.25], [-3.57, -8.7, 8.78], [-3.38, -0.69, 8.81], [-7.07, -2.06, 8.78], [0.66, -6.74, 9.41], [-1.02, -0.01, 9.68], [-0.94, -8.67, 9.22], [-2.39, -0.95, 10.32], [-7.22, -0.69, 9.95], [-3.78, -1.84, 10.83], [-6.23, -6.11, 10.73], [-2.86, -8.2, 11.14], [1.88, -8.23, 11.17], [-6.19, -1.5, 11.29], [0.95, -5.88, 11.69], [-4.83, -2.39, 12.14], [2.43, -6.78, 12.15], [-0.96, -7.68, 12.74], [3.84, -7.68, 12.74], [-4.31, -0.97, 13.14], [2.88, -5.36, 13.14], [-5.75, -3.03, 13.53], [1.44, -7.42, 13.53], [-7.19, -3.93, 14.12], [0.0, -8.32, 14.12], [-1.44, -0.45, 14.71], [-6.24, -0.45, 14.71], [-0.48, -6.89, 15.11], [-7.68, -2.51, 15.11], [-3.84, -0.19, 15.5], [-8.63, -0.19, 15.5], [-2.4, -1.09, 16.09], [-7.19, -1.09, 16.09], [1.44, -6.37, 16.68], [-5.75, -1.99, 16.68], [2.88, -8.43, 17.08], [-1.91, -8.43, 17.08], [-3.35, -1.72, 17.47], [-8.15, -1.72, 17.47], [-4.8, -2.62, 18.06], [2.4, -7.01, 18.06], [-6.24, -3.52, 18.65], [0.96, -7.91, 18.65], [1.91, -5.58, 19.05], [-5.28, -1.2, 19.05], [3.35, -7.64, 19.44], [-1.44, -7.64, 19.44], [-7.19, -4.16, 20.03], [0.0, -8.54, 20.03], [-8.15, -0.68, 20.62], [-3.35, -0.68, 20.62], [-6.71, -2.74, 21.02], [0.48, -7.12, 21.02], [-0.96, -0.41, 21.42], [-5.74, -0.42, 21.41], [-2.4, -1.31, 22.02], [-7.19, -1.32, 22.0], [-3.83, -2.22, 22.67], [3.35, -6.57, 22.53], [-2.87, -8.66, 22.96], [1.91, -8.64, 23.01], [-6.23, -1.94, 23.4], [0.98, -6.32, 23.39], [-4.85, -2.91, 24.02], [2.46, -7.18, 23.95], [-0.95, -8.17, 24.61], [3.91, -8.09, 24.44], [-4.32, -1.53, 25.08], [2.98, -5.82, 24.98], [-5.77, -3.59, 25.34], [1.55, -7.85, 25.36], [-0.2, -0.04, 25.93], [-4.62, 0.01, 25.78], [0.87, -5.43, 26.25], [-5.13, -0.04, 27.3], [-7.51, -3.29, 27.07], [2.82, -6.52, 49.27], [-6.77, -3.74, 48.88], [-4.33, -4.97, 48.74], [-4.49, -2.2, 48.78], [-5.23, -3.63, 48.2], [-1.99, -3.6, 46.78], [-3.58, -6.56, 46.7], [-5.38, -3.6, 46.49], [-6.83, -0.69, 45.07], [-5.25, -6.45, 44.46], [-2.91, -8.1, 44.5], [-2.78, -5.06, 44.5], [-5.25, -3.63, 43.91], [-3.63, -6.54, 42.24], [-3.63, -3.71, 41.69], [-5.98, -2.07, 41.65], [-6.11, -5.11, 41.65], [-6.84, -0.7, 41.07], [-3.58, -6.54, 39.62], [-5.24, -3.63, 39.49], [2.69, -6.55, 39.36], [-3.64, -6.54, 37.91], [-2.06, -6.45, 37.28], [-4.51, -5.17, 37.33], [-4.37, -7.98, 37.33], [-2.05, -3.63, 36.74], [-5.23, -3.62, 35.07], [-5.23, -6.63, 34.52], [-2.78, -7.92, 34.48], [-2.91, -5.11, 34.48], [-3.65, -6.55, 33.91], [-5.13, -3.73, 32.46], [-2.08, -3.64, 32.29], [-3.69, -6.58, 32.2], [-5.26, -3.63, 30.76], [-3.71, -3.5, 30.09], [-6.13, -2.25, 30.26], [-6.01, -5.02, 30.11], [-3.74, -6.58, 29.68], [-1.97, -3.6, 49.27], [-1.98, -0.82, 48.88], [0.46, -2.05, 48.74], [-4.49, -8.05, 48.78], [-0.44, -0.7, 48.2], [-6.79, -0.68, 46.78], [1.21, -3.64, 46.7], [-0.59, -0.67, 46.49], [2.76, -6.54, 45.07], [-0.46, -3.53, 44.46], [1.89, -5.17, 44.5], [-7.57, -2.13, 44.5], [-0.45, -0.71, 43.91], [1.16, -3.62, 42.24], [-8.43, -0.79, 41.69], [3.61, -7.92, 41.65], [-1.32, -2.19, 41.65], [2.75, -6.55, 41.07], [1.22, -3.62, 39.62], [-0.45, -0.7, 39.49], [-2.1, -3.63, 39.36], [1.16, -3.62, 37.91], [-6.85, -3.53, 37.28], [0.29, -2.25, 37.33], [0.42, -5.06, 37.33], [-6.85, -0.71, 36.74], [-0.44, -0.69, 35.07], [-0.44, -3.71, 34.52], [2.01, -4.99, 34.48], [-7.71, -2.19, 34.48], [1.15, -3.63, 33.91], [-0.27, -0.78, 32.46], [-6.91, -0.67, 32.29], [1.11, -3.66, 32.2], [-0.45, -0.71, 30.75], [-8.52, -0.61, 30.02], [3.45, -8.11, 30.26], [-1.23, -2.11, 30.15], [1.09, -3.63, 29.71], [-6.77, -0.68, 49.27], [-1.98, -6.67, 48.88], [0.46, -7.9, 48.74], [0.3, -5.13, 48.78], [-0.44, -6.55, 48.2], [2.8, -6.52, 46.78], [-3.58, -0.72, 46.7], [-0.59, -6.52, 46.49], [-2.04, -3.62, 45.07], [-5.25, -0.61, 44.46], [-2.91, -2.25, 44.5], [2.02, -7.98, 44.5], [-0.45, -6.55, 43.91], [-3.63, -0.69, 42.24], [1.16, -6.63, 41.69], [-1.18, -4.99, 41.65], [-1.32, -8.03, 41.65], [-2.05, -3.63, 41.07], [-3.58, -0.69, 39.62], [-0.45, -6.55, 39.49], [-6.9, -0.7, 39.36], [-3.64, -0.69, 37.91], [-2.06, -0.61, 37.28], [0.29, -8.1, 37.33], [-4.37, -2.13, 37.33], [2.74, -6.55, 36.74], [-0.44, -6.54, 35.07], [-5.23, -0.79, 34.52], [-2.78, -2.07, 34.48], [1.88, -8.03, 34.48], [-3.65, -0.71, 33.92], [-0.33, -6.51, 32.45], [2.69, -6.48, 32.29], [-3.71, -0.72, 32.21], [-0.47, -6.53, 30.74], [1.08, -6.47, 30.05], [-1.33, -5.17, 30.15], [-1.24, -7.95, 30.19], [-3.71, -0.72, 29.76]], "largest_force_eV_per_A": 0.078}, "notes_on_the_results": {"warnings": ["AlF₃'s bare levels, and so the dipole, are those of its partly filled plane, and may be far from a real surface's. So may the line-up, where the crystals hardly bond.", "The joined cell has rearranged, moving an atom of F in AlF₃ by 1.6 Å, and another search could end elsewhere.", "Alone, the slab of AlF₃ has rearranged, moving an atom of F by 1.7 Å, much as in the joined cell. Its bare levels are that slab's, and the work is measured against it."]}, "run_times": ["structure search with the learned potential PET-MAD and D3 (277 atoms): 1,132 s on 16 vCPUs (AMD EPYC).", "r²SCAN+rVV10 potentials and edges of a bulk crystal in our DFT code, 2 runs (8 to 13 atoms): 6 to 9 s each on 16 vCPUs (AMD EPYC).", "HSE06 band edges of a bulk crystal in our DFT code, 2 runs (8 to 13 atoms): 10 to 21 s each on 16 vCPUs (AMD EPYC, Intel Xeon).", "r²SCAN+rVV10 relaxation of a slab in our DFT code, 3 runs (117 to 277 atoms): 86 to 782 s each on 16 vCPUs (AMD EPYC, Intel Xeon).", "r²SCAN+rVV10 single point of a slab in our DFT code (277 atoms): 526 s on 60 vCPUs (AMD EPYC).", "r²SCAN+rVV10 single point of a slab in our DFT code, 2 runs (117 to 160 atoms): 277 to 307 s each on 16 vCPUs (Intel Xeon)."]}